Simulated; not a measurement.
{"kind": "a ferroelectric domain wall", "material": "Hf₀.₅Zr₀.₅O₂ (ordered, in planes that alternate along c)", "phase": "the polar orthorhombic phase (Pca2₁), with its long axis a, its polar and spacer layers of oxygen stacked along b, and its polar axis c. Its non-polar parent is taken as the cubic fluorite", "condition": "a bulk crystal strained across its polar axis, by +1% in both directions, with c relaxed, as in a film", "wall": "180° wall on (100), with the tetragonal pattern kept and the polar layers shifted by half a cell", "domains": "B is A under the operation (a,−b,−c) about a cation's site of the cubic fluorite. The tetragonal pattern is the oxygen columns' alternating shift along a.", "route": "As the wall moves, each oxygen stays within its own tetrahedron of cations.", "method": "Plane-wave PAW DFT at 0 K, with no applied field and no zero-point energy, in the DFT code, whose builds are named with the runs below. The main method is r²SCAN+rVV10, on whose forces the structures were relaxed. The periodic cell has 120 sites and two walls, and is 53 Å long. The learned potential PET-MAD proposed some starts and steps.", "no_result": "On relaxing in r²SCAN+rVV10, the domains didn't keep their structure. The wall or the domains' own phase may be unstable, or the wall too thick for this cell.", "run_times": ["r²SCAN+rVV10 relaxation of the unit cell, with starts or steps proposed by the learned potential PET-MAD, and its Berry phases, 2 runs (12 atoms): 55 to 118 s each on 8 vCPUs (AMD EPYC).", "r²SCAN+rVV10 relaxations and elastic bands of a clean wall in the DFT code, with starts or steps proposed by the learned potential PET-MAD and a rough term for long-range fields (120 atoms): 1,020 s on 16 vCPUs (AMD EPYC).", "r²SCAN relaxation of the unit cell, with starts or steps proposed by the learned potential PET-MAD, and its Berry phases, 2 runs (12 atoms): 61 to 97 s each on 8 vCPUs (AMD EPYC).", "r²SCAN relaxations and elastic bands of a clean wall in the DFT code, with starts or steps proposed by the learned potential PET-MAD and a rough term for long-range fields (120 atoms): 672 s on 16 vCPUs (AMD EPYC).", "PBEsol relaxation of the unit cell, with starts or steps proposed by the learned potential PET-MAD, and its Berry phases, 2 runs (12 atoms): 62 to 91 s each on 8 vCPUs (AMD EPYC).", "PBEsol relaxations and elastic bands of a clean wall in the DFT code, with starts or steps proposed by the learned potential PET-MAD and a rough term for long-range fields (120 atoms): 652 s on 16 vCPUs (AMD EPYC)."]}